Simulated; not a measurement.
{"material": "amorphous Si₆₅La₂₆Ta₉ oxide", "family": "silicate, aluminate and oxynitride glasses", "design": {"Al": 0, "Mg": 0, "Sr": 0, "La": 26, "Y": 0, "Sc": 0, "Ta": 9, "Ti": 0, "nitrogen": 0}, "nominal_atomic_percent": {"Si": 22.3, "La": 8.92, "Ta": 3.09, "O": 65.69}, "method": "One small cell of this glass, which a learned potential quenched from the melt. r²SCAN in the DFT code relaxed the atoms without spin, in a cell whose volume the potential had set, and HSE06 was run on the result. A gap lies between a cell's highest filled and lowest empty levels at Γ, so tail and defect states count. The formation energy is from the elements' crystals and O₂ and N₂ molecules, with no correction. The quench is many orders of magnitude faster than any real melt's, and the glass has no hydrogen or pores, so a deposited film may be denser or lighter. This composition may crystallise or unmix when it is really melted.", "check_against_measurements": "None of these values has been checked against measurements.", "atoms_in_the_cell": {"La": 7, "O": 54, "Si": 18, "Ta": 3}, "shows_crystalline_order": false, "formation_energy_ev_per_atom": -3.101, "r2scan_gap_ev": 4.117, "hse06_gap_ev": 5.291, "relaxation": {"converged": true, "steps": 7, "energy_change_ev": -0.213, "largest_force_left_ev_per_angstrom": 0.058}, "structure_from_the_learned_potential": {"cubic_cell_side_angstrom": 10.714, "positions_angstrom": {"La": [[1.696, 8.436, 4.277], [6.257, 4.413, 8.563], [8.46, 2.95, 1.001], [9.52, 10.622, 2.863], [9.674, 2.16, 6.699], [8.986, 6.636, 3.416], [8.889, 8.646, 6.446]], "O": [[0.849, 9.455, 2.134], [7.711, 1.491, 2.804], [2.006, 10.178, 5.578], [8.374, 8.416, 1.938], [6.775, 1.846, 7.48], [0.841, 1.2, 7.277], [8.755, 0.332, 0.625], [10.039, 1.907, 4.513], [10.277, 6.508, 7.657], [4.686, 9.351, 4.087], [6.202, 3.612, 2.793], [2.628, 5.155, 5.643], [6.841, 8.049, 10.381], [1.656, 5.27, 0.983], [0.057, 4.496, 6.074], [6.505, 6.686, 2.045], [8.6, 4.288, 7.496], [4.309, 3.103, 8.666], [6.278, 2.034, 4.977], [6.673, 10.423, 9.155], [2.235, 6.839, 7.568], [1.184, 3.671, 3.886], [5.548, 10.498, 6.31], [7.035, 8.176, 4.911], [4.005, 0.606, 10.231], [5.853, 9.336, 1.713], [4.52, 3.332, 0.866], [8.71, 6.266, 5.693], [0.288, 10.459, 9.944], [6.784, 4.779, 0.188], [6.549, 8.304, 7.594], [9.392, 4.213, 3.1], [1.239, 5.01, 9.114], [3.955, 7.494, 5.81], [10.015, 8.721, 4.488], [10.132, 4.088, 0.015], [5.165, 1.004, 2.84], [2.414, 9.28, 10.506], [6.729, 2.313, 10.006], [8.122, 0.243, 5.965], [1.848, 2.904, 10.449], [0.693, 7.609, 9.609], [4.197, 5.992, 0.312], [2.558, 7.599, 1.843], [4.616, 8.872, 9.26], [8.815, 1.1, 8.886], [2.829, 10.356, 8.11], [4.701, 5.554, 7.382], [10.511, 2.045, 2.066], [3.326, 10.093, 2.08], [9.208, 9.179, 9.152], [3.851, 5.442, 2.663], [0.68, 6.295, 4.231], [0.546, 9.282, 7.552]], "Si": [[2.217, 9.152, 1.372], [0.977, 4.295, 10.566], [3.001, 6.07, 1.422], [6.216, 8.853, 9.108], [10.471, 2.996, 3.368], [9.517, 5.366, 6.738], [3.432, 6.162, 6.661], [6.664, 0.939, 6.095], [7.142, 1.216, 8.959], [1.602, 10.534, 7.072], [6.318, 2.061, 3.338], [0.987, 6.45, 8.496], [1.199, 4.926, 4.909], [4.825, 10.143, 2.676], [3.477, 9.963, 9.511], [0.165, 9.042, 9.127], [9.37, 10.674, 9.954], [6.903, 8.13, 1.319]], "Ta": [[3.675, 2.469, 10.22], [5.496, 4.995, 1.544], [5.496, 8.67, 5.72]]}}, "structure_relaxed_by_dft": {"cubic_cell_side_angstrom": 10.714, "positions_angstrom": {"La": [[1.778, 8.418, 4.278], [6.205, 4.409, 8.613], [8.445, 2.96, 1.003], [9.542, 10.617, 2.865], [9.706, 2.202, 6.705], [9.139, 6.606, 3.355], [8.883, 8.643, 6.439]], "O": [[0.848, 9.388, 2.112], [7.716, 1.45, 2.794], [2.064, 10.17, 5.582], [8.366, 8.405, 1.947], [6.773, 1.841, 7.48], [0.88, 1.229, 7.265], [8.748, 0.326, 0.611], [10.007, 1.93, 4.521], [10.258, 6.509, 7.638], [4.63, 9.334, 4.108], [6.23, 3.576, 2.779], [2.638, 5.104, 5.656], [6.829, 8.064, 10.402], [1.639, 5.288, 1.0], [0.032, 4.508, 6.035], [6.46, 6.683, 2.031], [8.567, 4.333, 7.464], [4.233, 3.157, 8.782], [6.337, 2.034, 4.976], [6.678, 10.416, 9.146], [2.211, 6.83, 7.531], [1.195, 3.643, 3.874], [5.54, 10.529, 6.3], [6.976, 8.248, 4.943], [4.029, 0.594, 10.257], [5.85, 9.326, 1.768], [4.476, 3.322, 0.918], [8.726, 6.31, 5.642], [0.293, 10.48, 9.935], [6.741, 4.779, 0.188], [6.505, 8.285, 7.605], [9.427, 4.225, 3.08], [1.241, 5.04, 9.129], [3.944, 7.457, 5.796], [10.06, 8.713, 4.488], [10.099, 4.159, 0.02], [5.156, 0.987, 2.888], [2.414, 9.274, 10.485], [6.767, 2.319, 9.985], [8.148, 0.235, 5.973], [1.798, 2.932, 10.481], [0.69, 7.635, 9.57], [4.208, 5.909, 0.3], [2.613, 7.589, 1.795], [4.611, 8.866, 9.267], [8.832, 1.081, 8.866], [2.846, 10.374, 8.109], [4.683, 5.564, 7.413], [10.493, 2.043, 2.056], [3.311, 10.084, 2.084], [9.214, 9.178, 9.143], [3.841, 5.443, 2.672], [0.747, 6.271, 4.203], [0.539, 9.326, 7.526]], "Si": [[2.228, 9.124, 1.354], [0.944, 4.328, 10.581], [3.016, 6.044, 1.412], [6.213, 8.853, 9.116], [10.475, 2.984, 3.365], [9.499, 5.383, 6.697], [3.426, 6.135, 6.655], [6.693, 0.933, 6.098], [7.16, 1.21, 8.948], [1.629, 10.565, 7.051], [6.339, 2.027, 3.339], [0.964, 6.456, 8.473], [1.223, 4.891, 4.891], [4.804, 10.136, 2.699], [3.493, 9.983, 9.515], [0.172, 9.077, 9.097], [9.373, 10.669, 9.949], [6.892, 8.13, 1.351]], "Ta": [[3.613, 2.459, 10.302], [5.492, 4.987, 1.58], [5.447, 8.701, 5.742]]}}, "run_times": ["a learned potential's quench at 7 K/ps in LAMMPS, 4 melts to a run, 4 runs (399 to 400 atoms): 3,709 to 4,200 s each on 4 vCPUs (AMD EPYC).", "a learned potential's quench of 6 small cells in LAMMPS (82 atoms): 205 s on 4 vCPUs (AMD EPYC).", "r²SCAN relaxation, 6 runs (81 to 82 atoms): 50 to 122 s each on 16 vCPUs (AMD EPYC, Intel Xeon).", "r²SCAN single point, 6 runs (81 to 82 atoms): 7 to 18 s each on 16 vCPUs (AMD EPYC, Intel Xeon).", "HSE06 single point, 6 runs (81 to 82 atoms): 15 to 77 s each on 16 vCPUs (AMD EPYC, Intel Xeon)."]}